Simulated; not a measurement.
{"material": "rutile TiO₂ with 2 La for Ti and 1 O vacancy in 8 formula units, in the lowest arrangement found, as a (101) film clamped to the lattice of IrO₂", "wanted": "its permittivity, soft modes and gap, as a capacitor's dielectric", "method": "Plane-wave PAW PBEsol in VASP 6.6.1, at 600 eV, in a periodic cell of Ti₆La₂O₁₅, after a search with the learned potential PET-MAD. A film starts from the stress-free cell, and fails if that does.", "no_result": "In the search with the learned potential it turned into another structure from every start, so DFT didn't relax it.", "run_times": ["a search with the learned potential PET-MAD, 3 runs (12 to 23 atoms): 35 to 201 s each on 16 vCPUs (AMD EPYC).", "a search with the learned potential PET-MAD (23 atoms): 146 s on 32 vCPUs (Intel Xeon).", "PBEsol relaxation in VASP, 6 runs (12 to 23 atoms): 243 to 414 s each on 16 vCPUs (AMD EPYC, Intel Xeon).", "PBEsol forces on displaced atoms in VASP, 10 runs (23 atoms): 1,088 to 1,782 s each on 16 vCPUs (AMD EPYC, Intel Xeon)."]}